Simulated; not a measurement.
{"formula": "Sr5As3F", "space_group": "I4/mcm", "property": "infrared spectrum", "method": {"name": "r²SCAN+rVV10, from the harmonic vibrations at Γ and the Born charges, with the response to a field in r²SCAN", "program": "dft", "known_error": "In our tests of r²SCAN on 200 measured infrared and Raman lines of 41 crystals, half of the frequencies were within 1.6% and nine in ten within 7%, soft ones worst, but no intensity was compared with a measurement."}, "notes": ["By symmetry, the optical modes are 3A1g + 2B1g + 4B2g + 6Eg, seen in Raman spectra alone; 5A2u + 8Eu, seen in infrared spectra alone; and 2A1u + 3A2g + 3B1u + B2u, seen in neither.", "Only a few kinds of bond are examined in naming a mode's motion, so it may also stretch others.", "The lines are at their harmonic, transverse frequencies. Stability away from Γ wasn't calculated. Intensities are areas, averaged over directions and for a mole of the formula as it's written. A relative one has the largest as 100, and is null where symmetry forbids the line. Brackets give the direction of the field that is absorbed. Only the main shares of the kinetic energy are given.", "The remaining notes are on the crystal's structure and ground state.", "The gap in r²SCAN+rVV10 is typically 20 to 30% too narrow, by our tests."], "structure": {"cell": {"a": 8.471, "c": 14.182}, "sites": [["Sr", "4c", 0, 0, 0], ["Sr", "16l", 0.1532, 0.6532, 0.1377], ["As", "4a", 0, 0, 0.25], ["As", "8h", 0.3456, 0.8456, 0], ["F", "4b", 0, 0.5, 0.25]], "relaxed_in": "r²SCAN+rVV10", "starting_structure": "a guess, made by putting other elements into another crystal's structure, and relaxing or resizing it with learned potentials"}, "values": {"infrared_active_lines": 13, "strongest_line_cm-1": 139, "its_intensity_km_per_mol": 669, "total_intensity_km_per_mol": 2802, "highest_polar_longitudinal_frequency_cm-1": 327, "lines": [{"frequency_cm-1": 25, "symmetry": "A1u", "relative_intensity": null, "raman_active": false, "kinetic_energy": "Sr 100%"}, {"frequency_cm-1": 64, "symmetry": "Eg", "relative_intensity": null, "raman_active": true, "kinetic_energy": "As 55%, Sr 43%"}, {"frequency_cm-1": 64, "symmetry": "Eu (⊥ c)", "relative_intensity": 47, "raman_active": false, "kinetic_energy": "Sr 60%, As 39%"}, {"frequency_cm-1": 64, "symmetry": "B2u", "relative_intensity": null, "raman_active": false, "kinetic_energy": "Sr 100%"}, {"frequency_cm-1": 68, "symmetry": "A2g", "relative_intensity": null, "raman_active": false, "kinetic_energy": "Sr 64%, As 36%"}, {"frequency_cm-1": 70, "symmetry": "Eg", "relative_intensity": null, "raman_active": true, "kinetic_energy": "Sr 84%, As 16%"}, {"frequency_cm-1": 71, "symmetry": "A2u (∥ c)", "relative_intensity": 19, "raman_active": false, "kinetic_energy": "Sr 78%, As 22%"}, {"frequency_cm-1": 73, "symmetry": "B1g", "relative_intensity": null, "raman_active": true, "kinetic_energy": "Sr 96%"}, {"frequency_cm-1": 77, "symmetry": "Eu (⊥ c)", "relative_intensity": 42, "raman_active": false, "kinetic_energy": "Sr 67%, As 33%"}, {"frequency_cm-1": 77, "symmetry": "B1u", "relative_intensity": null, "raman_active": false, "kinetic_energy": "Sr 94%"}, {"frequency_cm-1": 84, "symmetry": "Eg", "relative_intensity": null, "raman_active": true, "kinetic_energy": "Sr 55%, As 38%"}, {"frequency_cm-1": 86, "symmetry": "A2u (∥ c)", "relative_intensity": 44, "raman_active": false, "kinetic_energy": "Sr 54%, As 46%"}, {"frequency_cm-1": 97, "symmetry": "A2g", "relative_intensity": null, "raman_active": false, "kinetic_energy": "As 64%, Sr 36%"}, {"frequency_cm-1": 101, "symmetry": "Eg", "relative_intensity": null, "raman_active": true, "kinetic_energy": "Sr 70%, As 30%"}, {"frequency_cm-1": 103, "symmetry": "Eu (⊥ c)", "relative_intensity": 4, "raman_active": false, "kinetic_energy": "Sr 75%, As 23%"}, {"frequency_cm-1": 106, "symmetry": "B2g", "relative_intensity": null, "raman_active": true, "kinetic_energy": "Sr 78%, As 17%"}, {"frequency_cm-1": 116, "symmetry": "A2u (∥ c)", "relative_intensity": 4, "raman_active": false, "kinetic_energy": "Sr 56%, As 40%"}, {"frequency_cm-1": 117, "symmetry": "B1g", "relative_intensity": null, "raman_active": true, "kinetic_energy": "As 96%"}, {"frequency_cm-1": 118, "symmetry": "Eu (⊥ c)", "relative_intensity": 6, "raman_active": false, "kinetic_energy": "Sr 54%, As 44%"}, {"frequency_cm-1": 123, "symmetry": "A1g", "relative_intensity": null, "raman_active": true, "kinetic_energy": "Sr 82%, As 18%"}, {"frequency_cm-1": 131, "symmetry": "B1u", "relative_intensity": null, "raman_active": false, "kinetic_energy": "As 89%"}, {"frequency_cm-1": 138, "symmetry": "A1u", "relative_intensity": null, "raman_active": false, "kinetic_energy": "Sr 100%"}, {"frequency_cm-1": 139, "symmetry": "Eu (⊥ c)", "relative_intensity": 100, "raman_active": false, "kinetic_energy": "Sr 52%, As 48%"}, {"frequency_cm-1": 145, "symmetry": "B2g", "relative_intensity": null, "raman_active": true, "kinetic_energy": "Sr 89%"}, {"frequency_cm-1": 148, "symmetry": "A2g", "relative_intensity": null, "raman_active": false, "kinetic_energy": "As 100%"}, {"frequency_cm-1": 154, "symmetry": "Eu (⊥ c)", "relative_intensity": 1, "raman_active": false, "kinetic_energy": "Sr 52%, As 48%"}, {"frequency_cm-1": 160, "symmetry": "A1g", "relative_intensity": null, "raman_active": true, "kinetic_energy": "As 62%, Sr 38%"}, {"frequency_cm-1": 162, "symmetry": "Eg", "relative_intensity": null, "raman_active": true, "kinetic_energy": "As 60%, Sr 37%"}, {"frequency_cm-1": 171, "symmetry": "A2u (∥ c)", "relative_intensity": 28, "raman_active": false, "kinetic_energy": "As 59%, Sr 40%"}, {"frequency_cm-1": 172, "symmetry": "Eu (⊥ c)", "relative_intensity": 12, "raman_active": false, "kinetic_energy": "Sr 61%, As 32%"}, {"frequency_cm-1": 192, "symmetry": "B2g", "relative_intensity": null, "raman_active": true, "kinetic_energy": "As 74%, Sr 25%"}, {"frequency_cm-1": 198, "symmetry": "B1u", "relative_intensity": null, "raman_active": false, "kinetic_energy": "Sr 95%"}, {"frequency_cm-1": 207, "symmetry": "A1g", "relative_intensity": null, "raman_active": true, "kinetic_energy": "Sr 80%, As 20%"}, {"frequency_cm-1": 261, "symmetry": "Eg", "relative_intensity": null, "raman_active": true, "kinetic_energy": "F 87%", "motion": "stretches Sr–F"}, {"frequency_cm-1": 262, "symmetry": "Eu (⊥ c)", "relative_intensity": 66, "raman_active": false, "kinetic_energy": "F 85%", "motion": "stretches Sr–F"}, {"frequency_cm-1": 310, "symmetry": "A2u (∥ c)", "relative_intensity": 47, "raman_active": false, "kinetic_energy": "F 92%", "motion": "stretches Sr–F"}, {"frequency_cm-1": 311, "symmetry": "B2g", "relative_intensity": null, "raman_active": true, "kinetic_energy": "F 92%", "motion": "stretches Sr–F"}]}, "ground_state": {"method": "r²SCAN+rVV10", "program": "dft", "energy_above_hull_meV_per_atom": 0, "magnetic_order": "none"}, "notes_on_the_results": {"notes": ["The Born charges, as means over directions and each element's atoms, are 2.34 for Sr, −3.22 for As and −2.05 for F."]}, "run_times": {"this_property": ["r²SCAN+rVV10 finite-difference Γ-point phonons with their ground state (18 atoms, 75 k-points): 2.5 min on 16 vCPUs (AMD EPYC).", "r²SCAN DFPT permittivity and Born charges with their ground state (18 atoms, 75 k-points, further k-points of its own for the field's response): 55 s on 16 vCPUs (AMD EPYC).", "Together these used 55 vCPU-minutes."]}}